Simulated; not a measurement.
{"material": "amorphous Sb₂₃As₁₇Se₆₀", "family": "chalcogenide glasses", "design": {"Ge": 0, "As": 17, "Sb": 23, "Si": 0, "Ga": 0, "chalcogens": {"Se": 100}}, "nominal_atomic_percent": {"Sb": 23, "As": 17, "Se": 60.0}, "method": "One small cell of this glass. Two learned potentials were used, both NEPs fitted to r²SCAN-D3. The second is the first, fitted further with 1,739 structures of Sb with S, Se or Te. The second quenched this cell from the melt, at the density of its own larger glasses. The first's quench, which is also among the runs, only gave the glass's own record its density. r²SCAN-D3 in the DFT code relaxed the atoms without spin, with the volume held, and HSE06 was run on the result. A gap lies between a cell's highest filled and lowest empty levels at Γ. The gap without tail states leaves about four orbitals per hundred atoms out of each band. The formation energy is from the elements' crystals, with no correction. The quench is many orders of magnitude faster than any real melt's, and the glass has no hydrogen or pores, so a deposited film may be denser or lighter. This composition may crystallise or unmix when it is really melted. The potentials' structures are approximate, which can leave the gaps a little too narrow, and the second's haven't been compared with measurements. No glass with Sb and without Ge was compared with measurements.", "check_against_measurements": "None of these values has been checked against measurements.", "atoms_in_the_cell": {"As": 14, "Sb": 18, "Se": 48}, "shows_crystalline_order": false, "formation_energy_ev_per_atom": -0.112, "r2scan_gap_ev": null, "r2scan_gap_without_tail_states_ev": 1.626, "hse06_gap_ev": null, "hse06_gap_without_tail_states_ev": 2.067, "relaxation": {"converged": true, "largest_force_left_ev_per_angstrom": 0.039}, "structure_from_the_learned_potential": {"cubic_cell_side_angstrom": 13.371, "positions_angstrom": {"As": [[6.469, 8.311, 1.284], [11.896, 10.833, 5.072], [11.614, 2.902, 7.425], [6.034, 6.505, 10.569], [10.493, 3.484, 0.476], [7.815, 5.966, 8.872], [10.393, 9.283, 2.554], [8.338, 0.643, 12.475], [6.235, 0.28, 11.051], [3.022, 5.436, 4.274], [10.541, 4.307, 3.746], [5.321, 12.004, 8.309], [3.255, 9.04, 3.207], [3.952, 3.45, 5.393]], "Sb": [[0.77, 7.927, 9.805], [1.989, 1.517, 8.343], [2.928, 2.057, 12.354], [5.866, 4.593, 0.468], [1.247, 2.066, 2.388], [8.019, 3.087, 6.172], [4.825, 0.071, 4.886], [13.043, 7.105, 0.091], [12.799, 3.382, 11.096], [4.999, 6.937, 7.063], [6.323, 12.698, 1.494], [7.535, 10.779, 5.9], [3.712, 9.55, 11.223], [10.902, 10.434, 10.941], [1.004, 11.424, 1.932], [0.745, 11.653, 9.106], [12.034, 1.049, 5.304], [12.776, 6.323, 6.084]], "Se": [[12.549, 8.123, 2.432], [10.63, 6.9, 12.556], [13.144, 1.15, 12.576], [12.657, 1.494, 9.081], [11.426, 1.229, 0.818], [13.356, 9.742, 11.609], [5.229, 6.354, 4.571], [2.089, 2.039, 4.932], [9.42, 2.601, 8.301], [5.059, 0.914, 7.367], [12.865, 4.275, 4.44], [7.709, 4.808, 2.345], [5.318, 2.495, 11.21], [4.892, 12.525, 12.659], [7.398, 13.014, 4.567], [4.91, 10.625, 6.327], [2.12, 3.768, 10.582], [10.455, 8.757, 9.01], [1.347, 12.779, 6.854], [11.124, 11.623, 2.875], [7.56, 5.791, 12.248], [2.59, 13.213, 10.262], [6.18, 8.898, 10.706], [7.413, 1.72, 1.021], [10.116, 3.289, 11.503], [2.539, 9.567, 0.979], [2.733, 0.02, 1.708], [5.603, 9.82, 3.014], [12.321, 5.038, 8.351], [7.719, 11.886, 8.239], [7.496, 7.747, 7.307], [12.43, 9.237, 7.814], [10.31, 8.996, 5.005], [5.476, 2.492, 3.85], [8.403, 11.85, 0.2], [9.389, 5.243, 5.641], [2.003, 10.821, 4.242], [9.907, 1.968, 4.076], [10.704, 12.449, 6.42], [6.14, 4.543, 7.824], [12.73, 4.48, 0.591], [2.034, 6.047, 6.405], [2.743, 3.754, 1.155], [2.551, 9.651, 8.745], [4.63, 6.845, 1.011], [8.083, 7.096, 2.67], [2.808, 7.134, 11.355], [9.744, 9.05, 12.839]]}}, "structure_relaxed_by_dft": {"cubic_cell_side_angstrom": 13.371, "positions_angstrom": {"As": [[6.633, 8.355, 1.104], [11.688, 10.744, 5.031], [11.685, 2.577, 7.427], [6.013, 6.703, 10.511], [10.6, 3.312, 0.604], [7.867, 6.361, 8.86], [10.164, 9.36, 2.521], [8.526, 0.245, 12.654], [6.392, 0.019, 11.193], [2.955, 5.574, 3.974], [10.558, 4.422, 3.785], [5.377, 12.206, 8.694], [3.49, 8.984, 3.041], [3.421, 3.717, 5.563]], "Sb": [[0.506, 7.579, 9.561], [1.926, 1.526, 8.58], [3.228, 1.718, 12.383], [5.944, 4.728, 0.185], [1.244, 2.132, 2.234], [8.175, 2.922, 6.065], [4.741, 0.307, 5.234], [13.182, 7.761, 0.025], [12.701, 3.327, 11.294], [4.938, 6.547, 7.165], [6.162, 12.69, 1.605], [7.533, 11.084, 6.121], [3.327, 9.366, 11.064], [10.962, 10.688, 11.035], [1.033, 11.403, 2.251], [0.464, 11.469, 8.813], [12.153, 0.757, 5.447], [12.805, 6.36, 5.992]], "Se": [[12.411, 8.383, 2.413], [10.965, 6.99, 12.313], [13.249, 1.036, 12.621], [12.631, 1.265, 9.204], [11.543, 1.038, 0.883], [13.266, 10.122, 12.127], [5.135, 6.415, 4.617], [1.878, 2.024, 4.937], [9.498, 1.918, 8.093], [4.999, 1.087, 7.743], [12.905, 4.28, 4.445], [7.346, 4.785, 2.369], [5.55, 2.26, 11.212], [4.897, 12.277, 12.667], [7.33, 13.357, 4.814], [4.958, 10.899, 6.564], [2.244, 3.387, 10.634], [10.585, 9.076, 8.995], [1.115, 12.704, 6.68], [10.629, 11.653, 2.958], [7.657, 6.052, 12.12], [2.328, 12.922, 10.21], [5.9, 9.09, 10.761], [7.472, 1.564, 0.952], [10.034, 3.062, 11.677], [2.586, 9.777, 0.937], [2.665, 0.0, 1.815], [5.813, 9.805, 2.944], [0.441, 5.345, 8.218], [7.76, 12.032, 8.535], [7.165, 7.88, 7.126], [12.406, 9.239, 7.503], [10.145, 8.886, 4.9], [5.287, 2.795, 4.358], [8.226, 11.536, 0.509], [9.498, 5.22, 5.786], [2.375, 10.661, 4.369], [9.954, 2.077, 4.072], [10.625, 12.314, 6.544], [6.506, 4.513, 8.038], [12.72, 4.469, 0.413], [1.843, 7.185, 5.376], [3.102, 3.503, 1.064], [2.267, 9.429, 8.567], [4.717, 6.958, 0.912], [8.312, 6.912, 2.198], [2.621, 6.885, 11.077], [9.62, 8.94, 12.361]]}}, "notes_on_the_results": {"why_null": "Values of r2scan_gap_ev and hse06_gap_ev that aren't known to be sound are left out."}, "run_times": ["the first learned potential's quench at 0.5 K/ps in LAMMPS, 4 melts to a run, 4 runs (400 atoms): 6,235 to 6,704 s each on 4 vCPUs (AMD EPYC).", "the second learned potential's quench at 0.5 K/ps in LAMMPS, 16 melts to a run: 4,517 s on 16 vCPUs (Intel Xeon).", "the second learned potential's quench of small cells in LAMMPS, 6 cells to a run: 166 s on 8 vCPUs (AMD EPYC).", "r²SCAN-D3 relaxation of the atoms in the DFT code, 6 cells to a run: 1,053 s on 16 vCPUs (Intel Xeon).", "HSE06 single point, 6 cells to a run: 517 s on 16 vCPUs (Intel Xeon).", "r²SCAN-D3 single point, 6 cells to a run: 95 s on 16 vCPUs (Intel Xeon)."]}